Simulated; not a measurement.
{"film": "amorphous In–Mg oxide (In:Mg = 5:1)", "defect": "an oxygen vacancy", "series": "Oxygen vacancies in amorphous In–Mg oxide (In:Mg = 5:1), from site to site", "method": "Plane-wave PAW DFT in our DFT code, at the one k-point (¼, ¼, ¼) and at the film's own fixed lattice. r²SCAN found the structures, with the middle of a smooth cutoff at 330 eV in the searches and then at 540 eV. HSE06, DD-PBE0 and HISS are single points at those structures, at 510 eV. DD-PBE0 has 1/ε∞ = 0.254 of exact exchange, by the film's calculated ε∞, and HISS is a double range-separated hybrid. An even number of electrons was relaxed without spin, and then tested for a lower magnetic state in r²SCAN, but in the hybrids only at saddles with a narrow gap. \"HSE06, relaxed\" is no single point, but has each structure converged again in HSE06. At each charge DFT relaxed starting structures about the site, and for a full shell that stayed there a learned potential proposed more. The lowest form at the site was taken, which needn't be the lowest in the cell. Where hops were searched, it then settled, step by step, into any lower minimum that it reaches with its electrons kept, either over less than 0.2 eV or, if that minimum is no hop away, by a way no higher than its lowest hop. Values are for the settled form unless they say otherwise. A vacancy lies at that O site of the perfect film which is left over when all O are matched to those by the least movement, so it can move while trapped electrons stay on some of the same metals. An ionised one often settles at another site, and its main level then includes that move. Annealing, which wasn't done, would let an ionised one find lower sites and the glass close up further about it, and so raise its levels. Where no other start held two electrons, some moved metals or an O by 1 to 3 Å to make room for them, and how fast such a form arises is unknown. A hop moves an O or H by over 1.5 Å to another site, or changes what an H is bonded to. It keeps any trapped electrons at every minimum and saddle on its way, and in r²SCAN has a barrier back of at least 0.15 eV. Its barrier is r²SCAN's highest saddle over the start, with no zero-point energy or correction for images. Where it has several, those within 0.1 eV of that one were tested too, and some lower ones, as where its prefactor is large. Its rate adds the waiting time over any of them that lengthens the wait by a quarter or more in some method. An untested one may still be the slowest. A rate is along that one way, and counts no time in any minimum but the start. A hop's end may fall further. A single hop may be undone, so these aren't the activation energies of diffusion. Climbing-image nudged elastic bands (NEBs) ran towards the likeliest neighbouring minima. A saddle was sought at each hump, and any that converged was relaxed down both sides, until saddles, or NEBs with no hump, joined the two ends, or a few rounds had run. The lowest hops found are given, with each sort of end in turn. Rates are from harmonic transition-state theory with quantum modes and no thermal expansion, times Skodje and Truhlar's tunnelling factor for a parabolic barrier. A prefactor is one saddle's rate divided by exp(−barrier/kT), so it includes the zero-point energy, which the barrier leaves out. Every method's rate has r²SCAN's prefactor, in which any other mode within 15 cm⁻¹ of zero counts as 15. The modes are the whole cell's, at the lower cutoff. Structures and charges are r²SCAN's. A metal counts as bonded to O and to H within 2.65 and 2.45 Å for In and 2.65 and 2.45 Å for Mg. A bond to O is broken or made if it passes that by 0.15 Å on both sides. Coordinates are in Å from the O, the vacant site, the H or the middle of two H.", "film's_making": "The film is modelled by 6 cubic and periodic cells of 145 atoms, with no surface and no hydrogen of their own. They're fully oxidised (In at +3, Mg at +2), so no cation dopes them, and they have no carriers. A learned potential cooled each from a melt, at 30 K/ps from 1,900 to 700 K, at no pressure. Its cations began mixed at random, and cells so small can't show whether they would separate. 2 more of this film's cells were dropped for beginning to crystallise. r²SCAN relaxed the cells to zero pressure, though a cube keeps a shear stress, mostly of 1 to 2 GPa, and aged them: it put a vacancy (neutral, and +2) or a proton at each O, or a hydride beside each metal atom, relaxed, undid that and relaxed again, and kept forms that were over 0.04 eV lower with no O–O or metal–metal bond. A wider search can still find lower ones. A sputtered or ALD film isn't made so, and its structure may differ.", "known_errors": "A random sample of defects was repeated, across some tens of amorphous oxides of In or Sn with various other cations. At the same structures, 55 r²SCAN barriers differed in VASP by 0.04 eV (root mean square; 5% of their mean). Against the RPA at the same structures, 227 barriers differed by 14% of their mean in r²SCAN, 8% in HSE06, 7% in DD-PBE0 and 18% in HISS (root mean squares). On average r²SCAN's were 7% lower, and HISS's 7% higher. The following tests are of the same methods in amorphous In–Ga–Zn oxides, and not in this film. At 34 sites r²SCAN's search was repeated with twice the effort and another seed. Of their 50 lowest barriers, 37 stayed within 0.05 eV. The rest moved by a median of 24%, and three several-fold, mostly as the defect began in another form. At the full cutoff and with opposite finite differences, 12 hops' r²SCAN prefactors moved by 0.08 of a decade (root mean square; 20%), but the harmonic approximation itself wasn't tested. Converged again in cells eight times as large, in r²SCAN at the lower cutoff, 61 barriers moved by 0.10 eV (root mean square; 12% of their mean), and most where the defect rearranges the film widely. Nine more had saddles whose filled level lay over r²SCAN's conduction edge or within 0.3 eV of it, and at least four of those ionised. Even with their electrons kept at the defect, the nine fell by 25% on average (17% in HSE06 at those structures), and two by over 75%. ", "lab_check": "Nothing that this method gives for defects in this film has been checked against measurements. Against six measured amorphous oxides with Sn or Mg, HSE06's gaps were on average 31% too narrow, and HISS's and DD-PBE0's 12 and 15% off (root mean squares). What follows is of the same method in oxides of In, Ga and Zn alone. We found no measured barrier or rate that is known to be this defect's, so these values are unchecked. Models of films' anneals and transistors' drift that were built on like calculations have missed their tests against measurements.", "cell": {"atoms": "In50 Mg10 O85", "side_Å": 12.37, "film's_density_g/cm³": 6.47}, "site": "cell 2, site 90 (In4), an O that was chosen at random, apart from its cell's others", "charges": [{"charge": "+2", "start": {"vacant_O_site_in_the_perfect_film": {"its_metals_(and_how_many_O_each_has)": "In at 2.15 Å (6 O), In at 2.20 Å (5 O), In at 2.25 Å (6 O), In at 2.30 Å (6 O)", "Bader_charge_e": -1.29, "electron's_potential_energy_over_the_mean_at_O_eV": -0.38}}, "search": "13 relaxations at neighbouring places, 22 NEBs and 27 saddles", "hops": [{"hop": "the vacancy moves", "saddles_on_the_way": 1, "film's_change": {"furthest_move": "O by 1.77 Å", "move_over_0.5_Å": "3 O", "bonds_broken": "2 In–O", "bonds_made": "1 In–O"}, "saddle": {"its_unstable_mode_moves_most": "O", "moving_O's_metals": "In at 2.03 Å (5 O), In at 2.07 Å (6 O)", "atoms_within_3.5_Å_of_the_moving_O_xyz": "O 0.00 0.00 0.00; In -0.29 -0.06 -2.01; In 0.34 0.92 1.82; O 2.45 0.97 1.10; O 0.24 -0.98 2.74; O 0.96 1.76 -2.25; In 2.69 -1.33 0.57; O -1.46 -1.91 -1.89; O -3.11 0.50 -0.52; In -1.42 -2.09 2.04; O 1.34 -2.97 0.59; In 2.72 1.75 -0.88; In -2.59 2.22 0.45; O -1.73 1.83 2.35", "imaginary_wavenumber_cm⁻¹": 113}, "end": {"metals_about_the_emptied_site": "In3Mg"}, "end_over_the_start_eV": {"r²SCAN": -0.33, "HSE06": -0.37, "DD-PBE0": -0.38, "HISS": -0.49}, "barrier_eV": {"r²SCAN": 0.28, "HSE06": 0.26, "DD-PBE0": 0.27, "HISS": 0.21, "HSE06, relaxed": 0.27}, "barrier's_range_across_methods": {"eV": 0.07, "percent_of_their_mean": 27}, "zero-point_change_eV": 0.0, "rates": {"100 °C": {"prefactor_THz": 5.8, "log10_of_the_rate_per_second": {"r²SCAN": 8.9, "HSE06": 9.2, "DD-PBE0": 9.2, "HISS": 9.9, "HSE06, relaxed": 9.1}, "range_in_decades": 0.9}, "250 °C": {"prefactor_THz": 6.1, "log10_of_the_rate_per_second": {"r²SCAN": 10.1, "HSE06": 10.2, "DD-PBE0": 10.2, "HISS": 10.7, "HSE06, relaxed": 10.2}, "range_in_decades": 0.7}, "400 °C": {"prefactor_THz": 6.2, "log10_of_the_rate_per_second": {"r²SCAN": 10.7, "HSE06": 10.8, "DD-PBE0": 10.8, "HISS": 11.2, "HSE06, relaxed": 10.8}, "range_in_decades": 0.5}}, "notes": ["At the end, relaxing in HSE06 led to another structure, with a move of 1.0 Å, so that has no value."]}, {"hop": "the vacancy moves", "saddles_on_the_way": 1, "film's_change": {"furthest_move": "O by 2.53 Å", "move_over_0.5_Å": "4 O, 1 Mg and 1 In", "bonds_broken": "9 In–O and 1 Mg–O", "bonds_made": "4 In–O and 1 Mg–O"}, "saddle": {"its_unstable_mode_moves_most": "O", "moving_O's_metals": "In at 2.18 Å (5 O), In at 2.32 Å (6 O), In at 2.35 Å (6 O)", "atoms_within_3.5_Å_of_the_moving_O_xyz": "O 0.00 0.00 0.00; In -0.53 -1.90 -0.93; In 0.27 2.06 1.04; In 2.31 -0.38 0.11; In -1.13 1.32 -2.07; O 1.45 -2.37 -0.37; O 2.25 1.69 0.42; O -0.62 2.81 -0.67; O -1.81 -0.76 -2.34; In 0.06 -0.81 3.00; O -2.82 1.16 -0.64; In -2.77 0.43 1.36; O -2.78 -1.38 0.36; O 2.07 -0.97 2.18; O 0.50 1.30 2.99", "imaginary_wavenumber_cm⁻¹": 116}, "end": {"metals_about_the_emptied_site": "In4"}, "end_over_the_start_eV": {"r²SCAN": 0.05, "HSE06": 0.02, "DD-PBE0": 0.02, "HISS": -0.02, "HSE06, relaxed": 0.04}, "barrier_eV": {"r²SCAN": 0.92, "HSE06": 0.86, "DD-PBE0": 0.86, "HISS": 0.81, "HSE06, relaxed": 0.85}, "barrier's_range_across_methods": {"eV": 0.11, "percent_of_their_mean": 13}, "zero-point_change_eV": 0.0, "rates": {"100 °C": {"prefactor_THz": 130.0, "log10_of_the_rate_per_second": {"r²SCAN": 1.6, "HSE06": 2.5, "DD-PBE0": 2.5, "HISS": 3.2, "HSE06, relaxed": 2.6}, "range_in_decades": 1.5}, "250 °C": {"prefactor_THz": 150.0, "log10_of_the_rate_per_second": {"r²SCAN": 5.3, "HSE06": 5.9, "DD-PBE0": 5.9, "HISS": 6.4, "HSE06, relaxed": 6.0}, "range_in_decades": 1.1}, "400 °C": {"prefactor_THz": 160.0, "log10_of_the_rate_per_second": {"r²SCAN": 7.3, "HSE06": 7.8, "DD-PBE0": 7.8, "HISS": 8.1, "HSE06, relaxed": 7.8}, "range_in_decades": 0.9}}}, {"hop": "the vacancy moves", "saddles_on_the_way": 3, "film's_change": {"furthest_move": "O by 2.83 Å", "move_over_0.5_Å": "7 O, 4 In and 1 Mg", "bonds_broken": "11 In–O and 1 Mg–O", "bonds_made": "9 In–O and 1 Mg–O"}, "saddle": {"its_unstable_mode_moves_most": "O", "moving_O's_metals": "In at 2.05 Å (6 O), In at 2.05 Å (6 O), In at 2.08 Å (6 O)", "atoms_within_3.5_Å_of_the_moving_O_xyz": "O 0.00 0.00 0.00; In -0.25 0.06 -2.03; In 1.70 0.69 0.92; In -1.68 -0.75 0.97; O 2.06 -1.66 0.56; O -2.39 -0.26 -1.28; O 0.14 1.98 1.96; O -0.41 -1.04 2.75; O 1.88 2.26 -0.46; O -0.33 -2.13 -2.19; O -1.49 -2.72 0.16; O 2.00 0.05 -2.39; O -0.72 2.09 -2.23; In -0.11 3.11 -0.50; In 0.58 -3.06 -0.51; O -2.85 0.88 1.28", "imaginary_wavenumber_cm⁻¹": 84}, "end": {"metals_about_the_emptied_site": "In4"}, "end_over_the_start_eV": {"r²SCAN": -1.84, "HSE06": -1.77, "DD-PBE0": -1.77, "HISS": -1.79, "HSE06, relaxed": -1.75}, "barrier_eV": {"r²SCAN": 1.19, "HSE06": 1.16, "DD-PBE0": 1.16, "HISS": 1.1, "HSE06, relaxed": 1.17}, "barrier's_range_across_methods": {"eV": 0.09, "percent_of_their_mean": 8}, "zero-point_change_eV": 0.02, "other_saddles_that_slow_it": [{"over_r²SCAN's_highest_eV": {"r²SCAN": -0.08, "HSE06": -0.02, "DD-PBE0": -0.01, "HISS": 0.09}, "imaginary_wavenumber_cm⁻¹": 71, "zero-point_change_eV": -0.01, "prefactor_THz": {"100 °C": 36.0, "250 °C": 38.0, "400 °C": 39.0}}], "rates": {"100 °C": {"prefactor_THz": 2.7, "log10_of_the_rate_per_second": {"r²SCAN": -3.7, "HSE06": -3.2, "DD-PBE0": -3.2, "HISS": -2.7, "HSE06, relaxed": -3.4}, "range_in_decades": 0.9}, "250 °C": {"prefactor_THz": 3.2, "log10_of_the_rate_per_second": {"r²SCAN": 1.0, "HSE06": 1.3, "DD-PBE0": 1.3, "HISS": 1.7, "HSE06, relaxed": 1.2}, "range_in_decades": 0.7}, "400 °C": {"prefactor_THz": 3.4, "log10_of_the_rate_per_second": {"r²SCAN": 3.6, "HSE06": 3.8, "DD-PBE0": 3.8, "HISS": 4.2, "HSE06, relaxed": 3.8}, "range_in_decades": 0.6}}, "notes": ["Its rates count the other saddle given too, while the barrier and the prefactor beside them are those of r²SCAN's highest alone. A height over it is from single points at both saddles, as the search left them, with spin tested only at a narrow gap. Relaxed HSE06 takes HSE06's."]}], "notes": ["The search also has a saddle that r²SCAN converged from a structure to which HSE06 had carried a higher one."]}, {"charge": "0", "start": {"vacant_O_site_in_the_perfect_film": {"its_metals_(and_how_many_O_each_has)": "In at 2.15 Å (6 O), In at 2.20 Å (5 O), In at 2.25 Å (6 O), In at 2.30 Å (6 O)", "Bader_charge_e": -1.29, "electron's_potential_energy_over_the_mean_at_O_eV": -0.38}, "trapped_electrons": {"of_the_highest_filled_level": "In with 5 O has 23% (and gains 0.70 e), In with 5 O has 7% (and gains 0.19 e)", "closest_of_those_metals": "In–In at 3.22 Å, against 3.37 in the perfect film"}}, "search": "14 relaxations at neighbouring places, 13 NEBs and 12 saddles", "ionising": "It can give electrons to the conduction band. In r²SCAN the lowest such way found has its top 0.00 eV over the start. That is only an upper bound, and has no rate, since the band lies well over its true edge at this k-point. That way is lower than any hop that was found at this charge, so in r²SCAN it would probably ionise first.", "hops": [{"hop": "the vacancy moves", "saddles_on_the_way": 2, "film's_change": {"furthest_move": "O by 2.88 Å", "move_over_0.5_Å": "6 O, 4 In and 1 Mg", "bonds_broken": "11 In–O and 1 Mg–O", "bonds_made": "9 In–O and 1 Mg–O"}, "saddle": {"its_unstable_mode_moves_most": "O", "moving_O's_metals": "In at 2.01 Å (5 O), In at 2.03 Å (5 O)", "atoms_within_3.5_Å_of_the_moving_O_xyz": "O 0.00 0.00 0.00; In 1.90 0.05 0.65; In -1.31 1.25 -0.92; In -1.36 0.42 2.25; O 1.80 -1.91 1.33; O -2.29 -0.37 -1.83; O 2.13 2.21 0.52; In 0.50 -3.17 0.24; O -1.00 -1.59 2.66; O -0.48 3.29 -0.35; O -1.53 -3.03 -0.13", "imaginary_wavenumber_cm⁻¹": 229}, "end": {"trapped_electrons": {"of_the_highest_filled_level": "In with 3 O has 24% (and gains 0.84 e), In with 5 O has 9% (and gains 0.27 e)", "closest_of_those_metals": "In–In at 3.12 Å, against 3.59 in the perfect film"}, "metals_about_the_emptied_site": "In4"}, "end_over_the_start_eV": {"r²SCAN": -0.02, "HSE06": 0.04, "DD-PBE0": 0.01, "HISS": -0.02, "HSE06, relaxed": 0.01}, "barrier_eV": {"r²SCAN": 1.87, "HSE06": 2.01, "DD-PBE0": 2.04, "HISS": 2.27, "HSE06, relaxed": 2.06}, "barrier's_range_across_methods": {"eV": 0.4, "percent_of_their_mean": 19}, "zero-point_change_eV": -0.04, "rates": {"100 °C": {"prefactor_THz": 22.0, "log10_of_the_rate_per_second": {"DD-PBE0": -14.2, "HISS": -17.3}, "range_in_decades": 3.1}, "250 °C": {"prefactor_THz": 21.0, "log10_of_the_rate_per_second": {"DD-PBE0": -6.3, "HISS": -8.5}, "range_in_decades": 2.2}, "400 °C": {"prefactor_THz": 20.0, "log10_of_the_rate_per_second": {"DD-PBE0": -2.0, "HISS": -3.7}, "range_in_decades": 1.7}}, "notes": ["At the saddle, in r²SCAN, HSE06 and relaxed HSE06, the highest filled level lies over the conduction edge or within 0.3 eV of it, so in a larger cell the band may take its electrons."]}], "notes": ["The search went on past any minimum in which its electrons stayed on the same two metals, or in the same lone pair of a Sn, Sb or Ge, and counted that as its own site.", "At the start, in r²SCAN and HSE06, the highest filled level lies over the conduction edge or within 0.3 eV of it, so in a larger cell the band may take its electrons."]}], "note_on_the_runs": "A run of rough relaxations has up to four, with the time of all and the steps of the longest.", "run_times": ["rough r²SCAN relaxations of a search, in our DFT code, 8 runs (144 atoms): 88 to 957 s each on 4 vCPUs (AMD EPYC, Intel Xeon).", "rough r²SCAN bands, with their saddles and descents, in our DFT code, 35 runs (144 atoms): 140 to 4,592 s each on 4 vCPUs (AMD EPYC, Intel Xeon).", "r²SCAN saddle search and single point, in our DFT code, 5 runs (144 atoms): 208 to 538 s each on 8 vCPUs (AMD EPYC, Intel Xeon).", "HSE06 saddle search and single point, in our DFT code, 5 runs (144 atoms): 26 to 46 s each on one H100.", "a rough r²SCAN saddle and its descents, in our DFT code (144 atoms): 429 s on 4 vCPUs (AMD EPYC).", "single points in HSE06, DD-PBE0, HISS, with the search for lower states, in our DFT code, 8 runs (144 atoms): 34 to 106 s each on one H100.", "r²SCAN relaxation and single point, in our DFT code, 5 runs (144 atoms): 307 to 341 s each on 8 vCPUs (Intel Xeon).", "HSE06 relaxation and single point, in our DFT code, 4 runs (144 atoms): 19 to 25 s each on one H100.", "the whole cell's rough r²SCAN force constants, by finite differences, in our DFT code, 7 runs (144 atoms): 135 to 192 s each on one H100.", "single points in r²SCAN, HSE06, DD-PBE0, HISS, with the search for lower states, in our DFT code, 2 runs (144 atoms): 38 to 63 s each on one H100."]}